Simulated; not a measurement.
{"formula": "Sc5Rh2Al4", "space_group": "Pbam", "property": "Bader charges", "method": {"name": "r²SCAN, with Bader's analysis of the density", "program": "our DFT code", "known_error": "In our tests on over 100 crystals, our DFT code's and VASP's mean charges of an element differed by 0.01 e in the median, and by about 0.3 e at most, in perchlorates, where our DFT code's match a calculation with all the electrons."}, "notes": ["Sites are numbered by element in the order of the structure's list, and are given only where an element's atoms differ by 0.05 e or more.", "A Bader charge is not an oxidation state: in a salt it's usually smaller, and in an alloy it also counts how the atoms share the space.", "Our own script averages the atoms' charges, and gives any maximum of the density on a bond between two like atoms of a non-metal or metalloid to those atoms.", "Electrons between the atoms, as in an electride, count as an atom's unless the density has a maximum there."], "structure": {"cell": {"a": 7.426, "b": 16.953, "c": 3.243}, "sites": [["Sc", "2a", 0, 0, 0], ["Sc", "4g", 0.1229, 0.42, 0], ["Sc", "4g", 0.2432, 0.2206, 0], ["Rh", "4h", 0.025, 0.3065, 0.5], ["Al", "4h", 0.07, 0.8502, 0.5], ["Al", "4h", 0.2103, 0.572, 0.5]], "relaxed_in": "r²SCAN", "starting_structure": "a guess, made by putting other elements into another crystal's structure, and relaxing or resizing it with learned potentials"}, "values": {"mean_charges_e": {"Sc": 1.43, "Rh": -2.23, "Al": -0.68}, "charges_of_unlike_sites_e": {"Sc1": 1.3, "Sc2": 1.41, "Sc3": 1.53, "Al1": -0.55, "Al2": -0.8}, "mean_basin_volumes_Å3": {"Sc": 11.7, "Rh": 26.0, "Al": 23.4}}, "ground_state": {"method": "r²SCAN", "program": "our DFT code", "energy_above_hull_meV_per_atom": 31, "magnetic_order": "none"}, "run_times": {"this_property": ["Our DFT code, r²SCAN single point with Bader charges (22 atoms, 220 k-points): 23 s on 16 vCPUs (AMD EPYC)."]}}